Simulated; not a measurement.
{"formula": "Sr2BeGe2O7", "space_group": "P-42_1m", "property": "elastic stiffness", "method": {"name": "r²SCAN, from the stresses under strains of about 1% with the atoms relaxed, at 0 K", "program": "dft", "known_error": "In our tests of r²SCAN on semiconductors and insulators without moments, the bulk modulus was typically 6% from the measured one (167 crystals), and the shear modulus 4%, mostly too high (57)."}, "notes": ["The constants are the independent ones, in Voigt's notation, with x along a and y in the plane of a and b.", "The first three moduli are a polycrystal's, as Hill's means of Reuss's and Voigt's bounds, and they give the sound speeds and the Debye temperature. The hydrostatic bulk modulus is a single crystal's, in the limit of zero pressure. The minimum conductivity is Cahill's estimate of what vibrations alone would carry in the same solid fully disordered, at high temperature, and isn't the crystal's.", "An elastically stable crystal can still have unstable vibrations.", "The remaining notes are on the crystal's structure and ground state.", "The gap in r²SCAN is typically 20 to 30% too narrow, by our tests."], "structure": {"cell": {"a": 7.732, "c": 5.377}, "sites": [["Sr", "4e", 0.1643, 0.6643, 0.4884], ["Be", "2a", 0, 0, 0], ["Ge", "4e", 0.3501, 0.8501, 0.0285], ["O", "2c", 0, 0.5, 0.8323], ["O", "4e", 0.3615, 0.8615, 0.7089], ["O", "8f", 0.0849, 0.157, 0.8261]], "relaxed_in": "r²SCAN", "starting_structure": "a guess, made by putting other elements into another crystal's structure, and relaxing or resizing it with learned potentials"}, "values": {"bulk_modulus_GPa": 101, "shear_modulus_GPa": 51.1, "young_modulus_GPa": 131, "poisson_ratio": 0.28, "elastically_stable": true, "elastic_constants_GPa": {"C11": 173, "C12": 77.8, "C13": 58.8, "C33": 172, "C44": 42.5, "C66": 67.6}, "density_g_per_cm3": 4.56, "hydrostatic_bulk_modulus_GPa": 101, "bulk_modulus_bounds_GPa": [101, 101], "shear_modulus_bounds_GPa": [50.2, 52.1], "universal_anisotropy_index": 0.19, "bulk_over_shear_modulus": 1.97, "young_moduli_along_x_y_z_GPa": [131, 131, 145], "linear_compressibilities_along_x_y_z_per_TPa": [3.12, 3.12, 3.67], "longitudinal_sound_speed_km_per_s": 6.09, "transverse_sound_speed_km_per_s": 3.35, "mean_sound_speed_km_per_s": 3.73, "debye_temperature_K": 468, "minimum_lattice_thermal_conductivity_W_per_m_K": 1.3}, "ground_state": {"method": "r²SCAN", "program": "dft", "energy_above_hull_meV_per_atom": 0, "magnetic_order": "none"}, "run_times": {"this_property": ["r²SCAN relaxation in a fixed cell for the elastic constants, 5 runs (24 atoms, 54 k-points): from 19 s (3 steps) to 37 s (5 steps) on 16 vCPUs, summing to 2.4 min."]}}